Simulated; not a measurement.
{"property": "ideal tensile strength", "host": "SiC", "host_structure": "zinc-blende", "load": "tension along [1 0 0]", "hydrostatic_pressure_GPa": 4, "series": ["The ideal strength of zinc-blende SiC in tension along [1 0 0], by pressure"], "definition": "The crystal is stretched along [1 0 0], which is z, with its atoms and the other five stresses relaxed. The x axis is along [0 1 0]. The pressure, which is negative in tension, is applied first and kept. Strains are from that state, and stresses are beyond it. The ideal strength is the first peak of the true stress against the engineering strain, along a path that keeps the cell's periodicity and the symmetry that the load leaves. It is an upper bound for a crystal with no defects, and real ones usually fail far below it.", "method": "r²SCAN, PBEsol and RPBE each relaxed the crystal and followed its own path, in VASP 6.6.1 (a patched build), in a cell of 2 atoms with 13,824 k-points and Gaussian smearing of 0.1 eV. All values are from plane waves to 600 eV and the PAW datasets Si and C_GW_new. Stresses were corrected for the basis's Pulay stress. An optimiser of ours relaxed whatever the load's symmetry leaves free, until what was left should change the stress by about 1% or 0.02 GPa, though a point, even the peak, can be some 6% high where the crystal is about to give way. The highest point was then nudged, within that symmetry, and relaxed again more tightly. A fall of under 2% or 0.03 GPa isn't counted as a peak. The peak is the highest calculated point, so its strain can be off by half a step, and its stress can be about 2% low. HSE06 is a single point at r²SCAN's peak, on 343 k-points. Its stress is the slope of its energy along that path, with r²SCAN's change to the finer mesh added, so it only estimates its own peak. The runs had no spin, and at the highest stress a start from parallel moments found no lower state. r²SCAN's path was tested near its highest stress, and further back if it was unstable there. The test took the phonons by finite displacements (Phonopy), at the 16 wavevectors of a supercell of 32 atoms with 108 k-points, and long waves in every direction from the elastic constants under that stress. It misses instabilities at other wavevectors, and any that has healed by that strain. Wavevectors are in the conventional cell's reciprocal vectors. Gaps are those on the k-mesh. There is no spin–orbit coupling, zero-point motion or temperature.", "known_errors": "Values of this sort haven't been checked against measurements. In a sample of cases, a finer k-mesh with less smearing moved most peaks by under 1%, but several metals' by up to 7%. Where a curve pauses, the mesh can also decide whether that pause counts as the first peak, and so change the value severalfold. Single points in a second code, our DFT code, on the same structures gave most peak stresses within 2%, and all over 1 GPa within 6%. Where PBEsol's peak was estimated in the same way as HSE06's, as a test, it missed that functional's own by 1% at the median, but by over 10% in a few cases.", "peak_stress_GPa": {"r2SCAN": 105.1, "PBEsol": 97.9, "RPBE": 92.5, "HSE06": 112.8}, "agreement": "The methods span 20.3 GPa, or 20% of their mean size.", "strain_at_the_peak_percent": {"r2SCAN": 35.0, "PBEsol": 32.5, "RPBE": 32.5}, "how_the_path_ends": {"r2SCAN, PBEsol and RPBE": "The stress passes through a smooth peak."}, "earlier_instability": "In r²SCAN no tested phonon or long wave is clearly unstable at a strain of 30.0%, where the stress is 96% of its highest.", "unstrained_crystal": {"space_group": "F-43m (216)", "conventional_cell_to_which_the_indices_refer": {"r2SCAN": {"a_ang": 4.33}, "PBEsol": {"a_ang": 4.334}, "RPBE": {"a_ang": 4.371}}, "structure_r2SCAN": {"cell_ang": [[2.165, 2.165, 0.0], [0.0, 2.165, 2.165], [2.165, 0.0, 2.165]], "atoms_ang": ["Si 0.000 0.000 0.000", "C 1.083 1.083 1.083"]}}, "path_r2SCAN": {"columns": ["strain_percent", "stress_GPa", "enthalpy_meV_per_atom", "volume_change_percent", "strain_along_x_percent", "strain_along_y_percent", "the_Si–C_bond_that_stretches_most_ang", "gap_eV"], "rows": ["0.0 | 0.01 | 0.0 | 0.0 | 0.0 | 0.0 | 1.875 | 1.71", "1.0 | 3.61 | 1.1 | 0.5 | -0.3 | -0.3 | 1.878 | 1.64", "2.5 | 9.2 | 7.1 | 1.3 | -0.6 | -0.6 | 1.883 | 1.55", "5.0 | 18.9 | 28.9 | 2.7 | -1.1 | -1.1 | 1.893 | 1.4", "7.5 | 29.0 | 65.7 | 4.2 | -1.5 | -1.5 | 1.904 | 1.25", "10.0 | 39.1 | 117.7 | 5.9 | -1.9 | -1.9 | 1.917 | 1.1", "12.5 | 49.1 | 184.7 | 7.7 | -2.2 | -2.2 | 1.931 | 0.95", "15.0 | 58.7 | 266.2 | 9.7 | -2.4 | -2.4 | 1.945 | 0.81", "17.5 | 67.9 | 361.7 | 11.8 | -2.5 | -2.5 | 1.961 | 0.66", "20.0 | 76.5 | 470.3 | 13.8 | -2.6 | -2.6 | 1.978 | 0.52", "22.5 | 84.2 | 591.1 | 16.2 | -2.6 | -2.6 | 1.996 | 0.4", "25.0 | 91.0 | 722.9 | 18.8 | -2.5 | -2.5 | 2.015 | 0.27", "27.5 | 96.8 | 864.5 | 21.5 | -2.4 | -2.4 | 2.035 | 0.16", "30.0 | 101.3 | 1014.5 | 24.5 | -2.1 | -2.1 | 2.056 | 0.0", "32.5 | 104.2 | 1171.2 | 27.6 | -1.9 | -1.9 | 2.077 | 0.0", "35.0 | 105.1 | 1330.9 | 29.7 | -2.0 | -2.0 | 2.095 | 0.0", "37.5 | 103.8 | 1489.8 | 31.8 | -2.1 | -2.1 | 2.112 | 0.0", "40.0 | 100.6 | 1644.1 | 32.9 | -2.6 | -2.6 | 2.127 | 0.0"]}, "tests_of_stability_r2SCAN": {"columns": ["strain_percent", "lowest_phonon", "stiffness_of_the_softest_long_wave_GPa"], "rows": ["30.0 | 5.70 THz at q = (0, 0.5, -0.5) | 18.0"]}, "path_PBEsol_strain_percent_and_stress_GPa": "0.0 0.01; 1.0 3.28; 2.5 8.4; 5.0 17.4; 7.5 26.8; 10.0 36.3; 12.5 45.8; 15.0 55.0; 17.5 63.8; 20.0 72.1; 22.5 79.7; 25.0 86.3; 27.5 92.0; 30.0 96.2; 32.5 97.9; 35.0 97.3; 37.5 94.8", "path_RPBE_strain_percent_and_stress_GPa": "0.0 0.0; 1.0 3.27; 2.5 8.34; 5.0 17.2; 7.5 26.3; 10.0 35.5; 12.5 44.5; 15.0 53.3; 17.5 61.5; 20.0 69.2; 22.5 76.1; 25.0 82.1; 27.5 87.1; 30.0 90.8; 32.5 92.5; 35.0 92.1; 37.5 90.2", "at_the_highest_stress_r2SCAN": {"space_group": "I-4m2 (119)", "stresses_xx_yy_zz_yz_xz_xy_GPa_tension_positive": [0.0, 0.0, 105.1, 0.0, 0.0, 0.0], "bonds_in_the_cell_with_their_lengths_unstrained_and_here_ang": ["4 Si–C: 1.88 to 2.09"], "structure": {"cell_ang": [[2.122, 2.122, 0.0], [0.0, 2.122, 2.923], [2.122, 0.0, 2.923]], "atoms_ang": ["Si 0.000 0.000 0.000", "C 1.061 1.061 1.461"]}}, "gaps_there_on_HSE06's_mesh_eV": {"HSE06": 0.06, "r2SCAN": 0.0}, "run_times": ["r²SCAN relaxation of the crystal, in VASP, 2 runs (2 atoms): 42 to 84 s each on 16 vCPUs (AMD EPYC, Intel Xeon).", "r²SCAN relaxations along the path, in VASP (2 atoms): 570 s on 16 vCPUs (Intel Xeon).", "r²SCAN single point at the peak, and a trial of moments, in VASP (2 atoms): 163 s on 16 vCPUs (Intel Xeon).", "HSE06 single point at the peak, in VASP (2 atoms): 91 s on 32 vCPUs (AMD EPYC).", "r²SCAN single point at the peak, in VASP (2 atoms): 10 s on 16 vCPUs (Intel Xeon).", "r²SCAN phonons and stiffness of the unstrained crystal, in VASP (32 atoms): 985 s on 32 vCPUs (AMD EPYC).", "r²SCAN phonons and stiffness of the strained crystal, in VASP (32 atoms): 1,003 s on 32 vCPUs (Intel Xeon).", "PBEsol relaxation of the crystal, in VASP (2 atoms): 18 s on 16 vCPUs (AMD EPYC).", "PBEsol relaxations along the path, in VASP (2 atoms): 320 s on 16 vCPUs (AMD EPYC).", "RPBE relaxation of the crystal, in VASP (2 atoms): 22 s on 16 vCPUs (Intel Xeon).", "RPBE relaxations along the path, in VASP (2 atoms): 304 s on 16 vCPUs (AMD EPYC)."]}